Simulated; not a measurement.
{"material": "Pmc2₁ InGaN₂(010) [wurtzite (10-10)] on R-3m Ba₃P₂O₈(0001)", "family": "junctions of semiconductors and insulators", "design": {"substrate": "Ba3P2O8", "film": "InGaN2", "fit": 1}, "method": "One abrupt interface between two stoichiometric slabs in vacuum, at 0 K, with the film strained to the substrate. Indices are on the axes of each space group's standard setting. Each crystal was relaxed beforehand in r²SCAN+rVV10 in VASP. The learned potential PET-MAD ranked its faces and endings, and with D3 chose the arrangement, and but for magnetic metals and some other magnets set the film's thinning and inner displacements and each slab's far face, which DFT holds as they are. r²SCAN+rVV10 in our DFT code (PAW, 480 eV, dipole correction) relaxed up to 6 Å on each side of the interface, and the same atoms of each slab alone, for up to three pairs of endings. The values are those of the pair with the highest work of separation less the cost of its two cuts, which is the potential's less what the bare slabs gain in DFT. Band edges are those of the unstrained bulk crystals in HSE06, plus any spin–orbit shift from r²SCAN in VASP, lined up by the atoms' potentials in each slab's middle, and followed to the interface along any field there.", "check_against_measurements": {"summary": "The valence offsets were compared with published measurements on 103 pairs, whatever face was measured, and the conduction offsets on 40, many of them derived from measured gaps. They were 0.91 and 0.93 eV off (root mean square). Half of the valence offsets were within 0.38 eV, but 19 missed by over 1 eV, and the worst by 3.9 eV. Sorted afterwards, those with a face that is said to be made neutral by a partly filled plane, or with a warning of a field, did no better than predicting no change, and those with a gap of over 6 eV were about 1.2 eV off. The work and the dipole are unchecked. About a fifth of the library was added after this comparison: most of its magnets, ordered alloys and semimetals, every crystal of over 24 atoms, and those with Pr, Nd or a noble gas.", "properties": {"valence offset": {"bar": "missed, with a mean error in a change of 0.92 eV, against a bar of 0.35 and 1.76 for predicting no change", "least_change_taken_as_resolved": "0.95 eV"}, "conduction offset": {"bar": "missed, with a mean error in a change of 0.70 eV, against a bar of 0.35 and 1.42 for predicting no change", "least_change_taken_as_resolved": "0.95 eV"}}}, "known_limit": "Our DFT code often warns that a k-mesh, which is shifted off Γ, lacks the crystal's symmetry. For 107 bulk crystals with that warning, the HSE06 gaps were within 0.1 eV of VASP's. Its effect on the slabs is untested.", "warnings": ["Under this face, InGaN₂'s ordered cell has planes with unlike shares of In and Ga, where a random alloy's are alike. So its bare levels and the values belong to this ordering and ending, and needn't be the alloy's.", "InGaN₂ is a small ordered cell, which stands for a crystal whose mixed atoms are usually disordered. Its gap and band edges may differ from a random one's by a few tenths of an eV.", "Nothing tests how far the two crystals would react in time, or whether this interface could be grown. Other faces, endings or oxygen contents can give very different values."], "substrate": {"formula": "Ba3P2O8", "space_group": "R-3m", "lattice_lengths_A": [5.575, 5.575, 20.902], "face": "(0001)", "cells_in_the_ending": 1, "outer_planes_before_relaxing": "Ba, O₃ at 0.5 Å, P at 1.1 Å, BaO₂ at 2.6 Å", "on_the_relaxed_bare_face": "each element's outermost atom lies at a depth of 0.0 Å for Ba, 0.4 Å for O and 0.9 Å for P", "hse06_gap_eV": 7.06, "r2scan_rvv10_gap_without_spin_orbit_coupling_eV": 5.98, "spin_orbit_coupling_included": true, "bare_ionisation_energy_eV": 5.32, "bare_electron_affinity_eV": -1.74}, "film": {"formula": "InGaN2", "space_group": "Pmc2_1", "lattice_lengths_A": [3.341, 5.848, 5.45], "face": "(010)", "cells_in_the_ending": 1, "outer_planes_before_relaxing": "InN, GaN at 1.0 Å, GaN at 2.8 Å", "on_the_relaxed_bare_face": "each element's outermost atom lies at a depth of 0.0 Å for N, 0.2 Å for In and 0.9 Å for Ga", "note": "The lattice lengths are the unstrained crystal's, and the bare levels the strained film's.", "hse06_gap_eV": 1.59, "r2scan_rvv10_gap_without_spin_orbit_coupling_eV": 0.82, "spin_orbit_coupling_included": true, "bare_ionisation_energy_eV": 5.91, "bare_electron_affinity_eV": 4.32}, "fit": "3 cells of InGaN₂(010) on 2 of Ba₃P₂O₈(0001), with [001] along [1-210], in 53.8 Å² and 174 atoms; the film is strained by +2.3% and −3.7% in the plane and +0.7% along its normal", "values": {"valence_offset_eV": 1.68, "conduction_offset_eV": -3.79, "work_of_separation_J_per_m2": 0.74, "shortest_distance_across_A": 2.33, "interface_dipole_eV": 2.27, "alignment": "straddling (type I), with the lower conduction edge in InGaN₂ and the higher valence edge in InGaN₂"}, "standard_errors": {}, "definitions": {"valence_offset_eV": "The film's valence edge less the substrate's.", "conduction_offset_eV": "The film's conduction edge less the substrate's.", "work_of_separation_J_per_m2": "The energy to part the interface into two relaxed slabs, with the film still strained.", "shortest_distance_across_A": "The shortest distance between an atom of the substrate and one of the film.", "interface_dipole_eV": "How far joining raises the film's levels against the substrate's, from where a common vacuum level puts them."}, "search": ["the learned potential PET-MAD, with D3's dispersion, relaxed 32 placings of 2 pairs of endings, and has a work of separation of 0.73 J/m² for this one", "Ba₃P₂O₈ ends, before relaxing and in one cell of its face, in Ba, O₃ at 0.5 Å, P at 1.1 Å, BaO₂ at 2.6 Å", "InGaN₂ ends, before relaxing and in one cell of its face, in InN, GaN at 1.0 Å, GaN at 2.8 Å", "InGaN₂'s indices are on its ordered cell's axes, and its (010) is the (10-10) face of its parent wurtzite"], "other_endings": ["in the same DFT with InGaN₂ ending in GaN, InN at 1.0 Å, which ranks 0.11 J/m² behind: valence offset +1.36 eV, conduction offset −4.11 eV, dipole +2.68 eV and work of separation 0.64 J/m², with a bare ionisation energy of 6.65 eV for InGaN₂ and Ga–O nearest across (its joined cell's furthest atom, of O, moved 1.32 Å; less sure, for a rearranged joined cell)"], "bonding": "shortest distance across 2.33 Å (In–O, the film's atom first); contacts within 1.17 times their covalent radii and 0.7 Å of both atoms' shortest: In–O 1.9 per nm² at 2.33 Å, N–Ba 5.6 per nm² at 2.72–2.87 Å, In–Ba 1.9 per nm² at 3.38 Å, Ga–Ba 1.9 per nm² at 3.40 Å", "structure": {"cell_A": [[5.575, 0.0, 0.0], [0.0, 9.656, 0.0], [0.0, 0.0, 56.0]], "symbols": "Ba O O O P O Ba O P O O O Ba Ba O O O P O Ba O P O O O Ba Ba O O O P O Ba O P O O O Ba Ba O O O P O Ba O P O O O Ba Ba O O O P O Ba O P O O O Ba Ba O O O P O Ba O P O O O Ba In N Ga N N Ga N In In N Ga N N Ga N In In N Ga N N Ga N In In N Ga N N Ga N In In N Ga N N Ga N In In N Ga N N Ga N In In N Ga N N Ga N In In N Ga N N Ga N In In N Ga N N Ga N In In N Ga N N Ga N In In N Ga N N Ga N In In N Ga N N Ga N In", "substrate_atoms": 78, "positions_from_the_learned_potential_A": [[2.79, 4.83, 6.63], [4.04, 2.33, 7.07], [1.53, 2.34, 7.06], [2.78, 0.16, 7.06], [2.79, 1.61, 7.6], [2.78, 1.6, 9.14], [0.0, 3.22, 9.1], [2.79, 4.83, 9.16], [2.79, 4.83, 10.7], [1.53, 4.1, 11.22], [4.05, 4.1, 11.22], [0.0, 1.45, 11.22], [2.79, 1.61, 11.76], [5.58, 3.22, 13.48], [1.26, 0.73, 14.02], [4.32, 0.73, 14.02], [2.79, 3.37, 14.02], [2.79, 4.83, 14.55], [0.0, 0.0, 16.09], [2.79, 1.61, 16.1], [5.58, 3.22, 16.12], [-0.0, 3.22, 17.65], [4.32, 2.49, 18.18], [1.26, 2.49, 18.18], [0.0, 4.67, 18.18], [0.0, 0.0, 18.72], [2.79, 1.61, 20.45], [1.21, 3.93, 21.04], [4.26, 3.97, 20.88], [5.51, 1.76, 20.94], [5.49, 3.21, 21.47], [5.3, 3.19, 22.99], [0.02, 0.01, 23.1], [2.2, 1.52, 23.24], [2.57, 1.64, 24.73], [1.5, 0.98, 25.68], [3.92, 0.94, 24.96], [2.61, 3.12, 25.15], [5.18, 3.28, 25.57], [0.0, 9.65, 6.63], [1.26, 7.16, 7.07], [4.32, 7.17, 7.06], [5.57, 4.99, 7.06], [5.57, 6.44, 7.6], [5.57, 6.43, 9.14], [2.79, 8.05, 9.1], [0.0, 9.65, 9.16], [0.0, 0.0, 10.7], [4.32, 8.93, 11.22], [1.26, 8.93, 11.22], [2.79, 6.28, 11.22], [0.0, 6.44, 11.76], [2.79, 8.05, 13.48], [4.05, 5.56, 14.02], [1.53, 5.56, 14.02], [5.58, 8.2, 14.02], [-0.0, 9.66, 14.55], [2.79, 4.83, 16.09], [5.58, 6.44, 16.1], [2.79, 8.05, 16.12], [2.79, 8.05, 17.65], [1.53, 7.32, 18.18], [4.05, 7.32, 18.18], [2.79, 9.5, 18.18], [2.79, 4.83, 18.72], [5.58, 6.44, 20.45], [4.1, 8.8, 20.92], [1.58, 8.77, 21.05], [2.85, 6.6, 20.96], [2.87, 8.05, 21.5], [3.03, 8.04, 23.03], [2.77, 4.85, 23.1], [0.54, 6.32, 23.18], [0.25, 6.45, 24.68], [4.43, 5.86, 24.96], [1.32, 5.67, 25.53], [0.32, 7.92, 25.11], [3.17, 8.08, 25.63], [3.92, 1.7, 49.1], [1.9, 1.7, 49.37], [1.35, 3.3, 48.49], [4.98, 3.31, 48.26], [2.2, 3.31, 46.65], [4.14, 3.31, 46.45], [4.77, 1.7, 45.57], [1.38, 1.7, 45.54], [4.15, 1.7, 43.51], [1.97, 1.7, 43.45], [1.37, 3.31, 42.51], [4.99, 3.31, 42.39], [2.2, 3.3, 40.75], [4.16, 3.31, 40.63], [4.76, 1.7, 39.69], [1.36, 1.7, 39.63], [4.15, 1.7, 37.61], [1.97, 1.7, 37.56], [1.37, 3.31, 36.61], [4.99, 3.31, 36.5], [2.2, 3.3, 34.85], [4.16, 3.31, 34.74], [4.76, 1.7, 33.79], [1.36, 1.7, 33.74], [4.16, 1.7, 31.73], [1.98, 1.72, 31.67], [1.36, 3.31, 30.7], [4.98, 3.3, 30.64], [2.19, 3.31, 28.89], [4.18, 3.3, 28.84], [4.76, 1.72, 27.93], [1.3, 1.64, 27.89], [3.92, 4.92, 49.1], [1.9, 4.91, 49.37], [1.35, 6.52, 48.49], [4.98, 6.52, 48.26], [2.2, 6.52, 46.65], [4.14, 6.52, 46.45], [4.77, 4.92, 45.57], [1.38, 4.91, 45.54], [4.15, 4.92, 43.51], [1.97, 4.92, 43.45], [1.37, 6.53, 42.51], [4.99, 6.53, 42.39], [2.2, 6.52, 40.75], [4.16, 6.53, 40.63], [4.76, 4.92, 39.69], [1.36, 4.91, 39.63], [4.15, 4.92, 37.61], [1.97, 4.92, 37.56], [1.37, 6.53, 36.61], [4.99, 6.53, 36.5], [2.2, 6.52, 34.85], [4.16, 6.53, 34.74], [4.76, 4.92, 33.79], [1.36, 4.91, 33.74], [4.16, 4.91, 31.73], [1.98, 4.89, 31.67], [1.36, 6.49, 30.79], [4.98, 6.52, 30.62], [2.18, 6.52, 28.97], [4.14, 6.47, 28.83], [4.74, 4.89, 27.92], [1.27, 4.97, 27.89], [3.92, 8.13, 49.1], [1.9, 8.13, 49.37], [1.35, 0.09, 48.49], [4.98, 0.09, 48.26], [2.2, 0.09, 46.65], [4.14, 0.09, 46.45], [4.77, 8.13, 45.57], [1.38, 8.13, 45.54], [4.15, 8.14, 43.51], [1.97, 8.14, 43.45], [1.37, 0.09, 42.51], [4.99, 0.09, 42.39], [2.2, 0.09, 40.75], [4.16, 0.09, 40.63], [4.76, 8.14, 39.69], [1.36, 8.13, 39.63], [4.15, 8.14, 37.61], [1.97, 8.14, 37.56], [1.37, 0.09, 36.61], [4.99, 0.09, 36.5], [2.2, 0.09, 34.85], [4.16, 0.09, 34.74], [4.76, 8.14, 33.79], [1.36, 8.13, 33.74], [4.15, 8.13, 31.72], [1.97, 8.13, 31.67], [1.36, 0.12, 30.79], [4.99, 0.09, 30.63], [2.18, 0.08, 28.99], [4.14, 0.14, 28.83], [4.61, 8.13, 27.97], [1.03, 8.14, 28.27]], "relaxed_positions_A": [[2.79, 4.83, 6.63], [4.04, 2.33, 7.07], [1.53, 2.34, 7.06], [2.78, 0.16, 7.06], [2.79, 1.61, 7.6], [2.78, 1.6, 9.14], [0.0, 3.22, 9.1], [2.79, 4.83, 9.16], [2.79, 4.83, 10.7], [1.53, 4.1, 11.22], [4.05, 4.1, 11.22], [0.0, 1.45, 11.22], [2.79, 1.61, 11.76], [5.58, 3.22, 13.48], [1.26, 0.73, 14.02], [4.32, 0.73, 14.02], [2.79, 3.37, 14.02], [2.79, 4.83, 14.55], [0.0, 0.0, 16.09], [2.79, 1.61, 16.1], [5.58, 3.22, 16.12], [0.0, 3.22, 17.65], [4.32, 2.49, 18.18], [1.26, 2.49, 18.18], [0.0, 4.67, 18.18], [0.0, 0.0, 18.72], [2.79, 1.61, 20.45], [1.21, 3.93, 21.04], [4.26, 3.97, 20.88], [5.51, 1.76, 20.95], [5.49, 3.21, 21.48], [5.31, 3.2, 23.0], [0.03, 0.0, 23.11], [2.2, 1.53, 23.23], [2.56, 1.64, 24.72], [1.49, 0.97, 25.65], [3.91, 0.95, 24.95], [2.6, 3.12, 25.16], [5.16, 3.28, 25.58], [0.0, 9.65, 6.63], [1.26, 7.16, 7.07], [4.32, 7.17, 7.06], [5.57, 4.99, 7.06], [5.57, 6.44, 7.6], [5.57, 6.43, 9.14], [2.79, 8.05, 9.1], [0.0, 9.65, 9.16], [0.0, 0.0, 10.7], [4.32, 8.93, 11.22], [1.26, 8.93, 11.22], [2.79, 6.28, 11.22], [0.0, 6.44, 11.76], [2.79, 8.05, 13.48], [4.05, 5.56, 14.02], [1.53, 5.56, 14.02], [5.58, 8.2, 14.02], [0.0, 9.66, 14.55], [2.79, 4.83, 16.09], [5.58, 6.44, 16.1], [2.79, 8.05, 16.12], [2.79, 8.05, 17.65], [1.53, 7.32, 18.18], [4.05, 7.32, 18.18], [2.79, 9.5, 18.18], [2.79, 4.83, 18.72], [5.58, 6.44, 20.45], [4.1, 8.8, 20.92], [1.58, 8.77, 21.05], [2.85, 6.6, 20.97], [2.87, 8.05, 21.5], [3.03, 8.04, 23.03], [2.77, 4.85, 23.1], [0.53, 6.33, 23.16], [0.25, 6.45, 24.68], [4.43, 5.86, 24.96], [1.33, 5.66, 25.51], [0.32, 7.92, 25.12], [3.18, 8.09, 25.65], [3.92, 1.7, 49.1], [1.9, 1.7, 49.37], [1.35, 3.3, 48.49], [4.98, 3.31, 48.27], [2.2, 3.31, 46.65], [4.14, 3.31, 46.46], [4.77, 1.7, 45.57], [1.38, 1.7, 45.54], [4.15, 1.7, 43.51], [1.97, 1.7, 43.45], [1.37, 3.31, 42.51], [4.99, 3.31, 42.39], [2.2, 3.3, 40.75], [4.16, 3.31, 40.63], [4.76, 1.7, 39.69], [1.36, 1.7, 39.63], [4.15, 1.7, 37.62], [1.97, 1.7, 37.56], [1.37, 3.31, 36.62], [4.99, 3.31, 36.5], [2.2, 3.3, 34.86], [4.16, 3.31, 34.74], [4.76, 1.7, 33.8], [1.36, 1.7, 33.74], [4.16, 1.7, 31.73], [1.98, 1.72, 31.67], [1.35, 3.31, 30.69], [4.98, 3.31, 30.64], [2.19, 3.31, 28.87], [4.18, 3.3, 28.84], [4.77, 1.72, 27.92], [1.31, 1.64, 27.88], [3.92, 4.92, 49.1], [1.9, 4.91, 49.37], [1.35, 6.52, 48.49], [4.98, 6.52, 48.27], [2.2, 6.52, 46.65], [4.14, 6.52, 46.46], [4.77, 4.92, 45.57], [1.38, 4.91, 45.54], [4.15, 4.92, 43.51], [1.97, 4.92, 43.45], [1.37, 6.53, 42.51], [4.99, 6.53, 42.39], [2.2, 6.52, 40.75], [4.16, 6.53, 40.63], [4.76, 4.92, 39.69], [1.36, 4.91, 39.63], [4.15, 4.92, 37.62], [1.97, 4.92, 37.56], [1.37, 6.53, 36.62], [4.99, 6.53, 36.5], [2.2, 6.52, 34.86], [4.16, 6.53, 34.74], [4.76, 4.92, 33.8], [1.36, 4.91, 33.74], [4.16, 4.91, 31.73], [1.98, 4.89, 31.66], [1.35, 6.5, 30.78], [4.98, 6.52, 30.62], [2.18, 6.53, 28.96], [4.14, 6.47, 28.82], [4.75, 4.89, 27.92], [1.28, 4.98, 27.87], [3.92, 8.13, 49.1], [1.9, 8.13, 49.37], [1.35, 0.09, 48.49], [4.98, 0.09, 48.27], [2.2, 0.09, 46.65], [4.14, 0.09, 46.46], [4.77, 8.13, 45.57], [1.38, 8.13, 45.54], [4.15, 8.14, 43.51], [1.97, 8.14, 43.45], [1.37, 0.09, 42.51], [4.99, 0.09, 42.39], [2.2, 0.09, 40.75], [4.16, 0.09, 40.63], [4.76, 8.14, 39.69], [1.36, 8.13, 39.63], [4.15, 8.14, 37.62], [1.97, 8.14, 37.56], [1.37, 0.09, 36.62], [4.99, 0.09, 36.5], [2.2, 0.09, 34.86], [4.16, 0.09, 34.74], [4.76, 8.14, 33.8], [1.36, 8.13, 33.74], [4.15, 8.13, 31.72], [1.97, 8.13, 31.67], [1.36, 0.12, 30.78], [4.99, 0.09, 30.63], [2.18, 0.08, 28.99], [4.14, 0.15, 28.82], [4.6, 8.14, 27.97], [1.03, 8.14, 28.25]], "largest_force_eV_per_A": 0.031}, "run_times": ["structure search with the learned potential PET-MAD and D3 (174 atoms): 370 s on 16 vCPUs (AMD EPYC).", "r²SCAN+rVV10 potentials and edges of a bulk crystal in our DFT code, 2 runs (8 to 13 atoms): 4 to 5 s each on 16 vCPUs (AMD EPYC).", "HSE06 band edges of a bulk crystal in our DFT code, 2 runs (8 to 13 atoms): 21 to 22 s each on 16 vCPUs (AMD EPYC, Intel Xeon).", "r²SCAN+rVV10 relaxation of a slab in our DFT code, 5 runs (78 to 174 atoms): 41 to 639 s each on 16 vCPUs (AMD EPYC, Intel Xeon).", "r²SCAN+rVV10 single point of a slab in our DFT code, 5 runs (78 to 174 atoms): 31 to 210 s each on 16 vCPUs (Intel Xeon)."]}